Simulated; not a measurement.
{"formula": "Y3Pt2ZnIn3", "space_group": "P-62m", "property": "Bader charges", "method": {"name": "r²SCAN, with Bader's analysis of the density", "program": "our DFT code", "known_error": "In our tests on over 100 crystals, our DFT code's and VASP's mean charges of an element differed by 0.01 e in the median, and by about 0.3 e at most, in perchlorates, where our DFT code's match a calculation with all the electrons."}, "notes": ["A Bader charge is not an oxidation state: in a salt it's usually smaller, and in an alloy it also counts how the atoms share the space.", "Our own script averages the atoms' charges, and gives any maximum of the density on a bond between two like atoms of a non-metal or metalloid to those atoms.", "Electrons between the atoms, as in an electride, count as an atom's unless the density has a maximum there.", "The values leave out spin–orbit coupling."], "structure": {"cell": {"a": 7.713, "c": 3.79}, "sites": [["Y", "3f", 0.4086, 0, 0], ["Pt", "2d", "1/3", "2/3", 0.5], ["Zn", "1a", 0, 0, 0], ["In", "3g", 0.739, 0, 0.5]], "relaxed_in": "r²SCAN", "starting_structure": "a guess, made by putting other elements into another crystal's structure, and relaxing or resizing it with learned potentials"}, "values": {"mean_charges_e": {"Y": 1.71, "Pt": -1.88, "Zn": -0.63, "In": -0.25}, "mean_basin_volumes_Å3": {"Y": 15.5, "Pt": 29.0, "Zn": 19.0, "In": 23.9}}, "ground_state": {"method": "r²SCAN", "program": "our DFT code", "energy_above_hull_meV_per_atom": 1, "magnetic_order": "none"}, "run_times": {"this_property": ["Our DFT code, r²SCAN single point with Bader charges (9 atoms, 637 k-points): 34 s on 4 vCPUs (AMD EPYC)."]}}